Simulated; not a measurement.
{"material": "Fm-3m ScS(100) on Pnnm InS(100)", "family": "metals on semiconductors and insulators", "design": {"substrate": "InS", "film": "ScS", "fit": 1}, "method": "One abrupt interface between two stoichiometric slabs in vacuum, at 0 K, with the film strained to the substrate. Indices are on the axes of each space group's standard setting. Each crystal was relaxed beforehand in r²SCAN+rVV10 in VASP. The learned potential PET-MAD ranked its faces and endings, and with D3 chose the arrangement, and but for magnetic metals and some other magnets set the film's thinning and inner displacements and each slab's far face, which DFT holds as they are. r²SCAN+rVV10 in our DFT code (PAW, 480 eV, dipole correction) relaxed up to 6 Å on each side of the interface, and the same atoms of each slab alone, for up to three pairs of endings. The values are those of the pair with the highest work of separation less the cost of its two cuts, which is the potential's less what the bare slabs gain in DFT. Band edges are those of the unstrained bulk crystals in HSE06, plus any spin–orbit shift from r²SCAN in VASP, lined up by the atoms' potentials in each slab's middle, and followed to the interface along any field there.", "check_against_measurements": {"summary": "The barriers were compared with published measurements on 249 pairs, whatever face was measured and with a pair's two barriers related by its measured gap, and were 0.45 eV off for electrons and 0.53 for holes (root mean square), with the largest misses on wide gaps. Their differences between two substrates under one metal beat predicting none, though for electrons only narrowly without the gaps of over 5 eV, but those between two metals on one substrate didn't: they were 0.44 eV off against 0.38, though 70% of those measured at 0.2 eV or more had the right sign. The works were compared with those of 62 pairs, mostly from liquid drops on ceramics or glass and then raised by 28% (the median by which the solid metals' calculated surface energies exceed their liquids' measured surface tensions), and were 0.76 J/m² too high on average, most of all on nitrides, SiC and diamond, and their differences were worse than predicting none (1.04 against 0.54 J/m²). The dipole is unchecked. Where two metals' barriers were calculated to differ by 0.65 eV or more, the measured difference was typically a third of that, so a ranking of metals is the calculation's, and may not hold in real contacts. The 25 electron barriers that were calculated at 0.6 eV or less, with 1.5 eV or more for holes, were 0.5 eV too low on average. About a fifth of the library was added after this comparison: most of its magnets, ordered alloys and semimetals, every crystal of over 24 atoms, and those with Pr, Nd or a noble gas. Eleven electron barriers with those metals, seven of them Cr's, were then 0.77 eV off, or 0.43 without Cr on BN, which was 2.2 eV too low. Three more were stopped unfinished.", "properties": {"electron barrier": {"bar": "missed, with an error in a change of substrate of 0.63 eV, against a bar of 0.40 and 1.31 for predicting no change", "least_change_taken_as_resolved": "0.65 eV"}, "hole barrier": {"bar": "missed, with an error in a change of substrate of 0.80 eV, against a bar of 0.40 and 1.71 for predicting no change", "least_change_taken_as_resolved": "0.8 eV"}}, "failed": {"a barrier's change between two metals on one substrate": "an error of 0.44 eV, against a bar of 0.40 and 0.38 for predicting no change", "work of separation": "an error in a change of 1.04 J/m², against a bar of 0.45 and 0.54 for predicting no change"}}, "warnings": ["Nothing tests how far the two crystals would react in time, or whether this interface could be grown. Other faces, endings or oxygen contents can give very different values."], "caution": "Some of these results are doubtful; see the notes after them.", "substrate": {"formula": "InS", "space_group": "Pnnm", "lattice_lengths_A": [4.488, 10.7, 3.954], "face": "(100)", "cells_in_the_ending": 1, "outer_planes_before_relaxing": "S, In at 1.6 Å, S at 2.2 Å, In at 2.7 Å (the cut goes through a plane of S₂, and leaves it partly filled, with S)", "on_the_relaxed_bare_face": "each element's outermost atom lies at a depth of 0.0 Å for S and 1.3 Å for In", "hse06_gap_eV": 1.89, "r2scan_rvv10_gap_without_spin_orbit_coupling_eV": 1.48, "spin_orbit_coupling_included": true, "bare_ionisation_energy_eV": 7.29, "bare_electron_affinity_eV": 5.41}, "film": {"formula": "ScS", "space_group": "Fm-3m", "lattice_lengths_A": [5.205, 5.205, 5.205], "face": "(100)", "cells_in_the_ending": 1, "outer_planes_before_relaxing": "ScS, ScS at 2.6 Å", "on_the_relaxed_bare_face": "each element's outermost atom lies at a depth of 0.0 Å for S and 0.3 Å for Sc", "note": "The lattice lengths are the unstrained crystal's, and the bare levels the strained film's.", "bare_work_function_eV": 2.76}, "fit": "9 cells of ScS(100) on 3 of InS(100), with [011] along [01-1], in 126.9 Å² and 210 atoms; the film is strained by +4.0% and +0.2% in the plane and −0.4% along its normal", "values": {"electron_barrier_eV": 0.1, "hole_barrier_eV": 1.79, "work_of_separation_J_per_m2": 0.91, "shortest_distance_across_A": 2.38, "interface_dipole_eV": -2.74}, "standard_errors": {"electron_barrier_eV": 0.2, "hole_barrier_eV": 0.2, "interface_dipole_eV": 0.2}, "definitions": {"electron_barrier_eV": "The substrate's conduction edge less the Fermi level.", "hole_barrier_eV": "The Fermi level less the substrate's valence edge.", "work_of_separation_J_per_m2": "The energy to part the interface into two relaxed slabs, with the film still strained.", "shortest_distance_across_A": "The shortest distance between an atom of the substrate and one of the film.", "interface_dipole_eV": "How far joining raises the film's levels against the substrate's, from where a common vacuum level puts them.", "standard_errors": "Rough allowances for tied endings, a field in a slab, charge in r²SCAN's bands or a semimetal's gap on the k-mesh. They aren't statistical, and leave out the method's own error."}, "search": ["the learned potential PET-MAD, with D3's dispersion, relaxed 32 placings, and has a work of separation of 0.93 J/m² for this one", "InS ends, before relaxing and in one cell of its face, in S, In at 1.6 Å, S at 2.2 Å, In at 2.7 Å (the cut goes through a plane of S₂, and leaves it partly filled, with S)", "ScS ends, before relaxing and in one cell of its face, in ScS, ScS at 2.6 Å"], "other_endings": [], "bonding": "shortest distance across 2.38 Å (Sc–S, the film's atom first); contacts within 1.17 times their covalent radii and 0.7 Å of both atoms' shortest: Sc–S 7.1 per nm² at 2.38–3.16 Å, Sc–In 1.6 per nm² at 2.89–2.97 Å", "structure": {"cell_A": [[3.954, 10.7, 0.0], [-11.863, 0.0, 0.0], [0.0, 0.0, 50.4]], "symbols": "S In S In In S S In In S S In In S S In In S S In In S S In In S S In In S S In In S S In In S In S S In S In In S S In In S S In In S S In In S S In In S S In In S S In In S S In In S S In In S In S S In S In In S S In In S S In In S S In In S S In In S S In In S S In In S S In In S S In In S In S Sc S Sc S Sc S Sc S Sc S Sc S Sc S Sc S Sc S Sc S Sc S Sc S Sc S Sc S Sc S Sc S Sc S Sc S Sc S Sc S Sc S Sc S Sc S Sc S Sc S Sc S Sc S Sc S Sc S Sc S Sc S Sc S Sc S Sc S Sc S Sc S Sc S Sc S Sc S Sc S Sc S Sc S Sc S Sc S Sc S", "substrate_atoms": 120, "positions_from_the_learned_potential_A": [[-7.9, 6.6, 6.97], [-5.93, 6.92, 8.31], [-5.93, 9.19, 9.46], [-5.94, 4.71, 10.17], [-7.91, 9.35, 11.01], [-7.91, 3.4, 11.18], [-7.9, 6.92, 11.83], [-7.91, 1.15, 12.31], [-5.93, 6.64, 13.44], [-5.93, 1.64, 13.87], [-5.93, 9.06, 14.04], [-5.93, 4.07, 14.52], [-7.91, 9.42, 15.64], [-7.91, 3.71, 16.12], [-7.91, 6.99, 16.29], [-7.91, 1.28, 16.76], [-5.93, 6.62, 17.89], [-5.93, 1.64, 18.36], [-5.93, 9.06, 18.53], [-5.93, 4.07, 19.01], [-7.91, 9.42, 20.13], [-7.91, 3.71, 20.6], [-7.91, 6.99, 20.77], [-7.91, 1.28, 21.25], [-5.93, 6.62, 22.37], [-5.93, 1.64, 22.85], [-5.93, 9.06, 23.02], [-5.93, 4.07, 23.49], [-7.91, 9.42, 24.62], [-7.93, 3.83, 25.1], [-7.77, 7.16, 25.83], [-7.92, 1.37, 25.66], [-5.71, 6.0, 27.01], [-5.96, 1.5, 27.31], [-5.85, 7.4, 29.16], [-6.02, 3.7, 28.56], [-7.69, 8.77, 28.01], [-8.05, 3.78, 30.16], [-3.98, 9.79, 28.48], [-6.0, 0.56, 30.5], [-3.95, 6.6, 6.97], [-1.97, 6.92, 8.31], [-1.97, 9.19, 9.46], [-1.98, 4.71, 10.17], [-3.95, 9.35, 11.01], [-3.96, 3.4, 11.18], [-3.95, 6.92, 11.83], [-3.96, 1.15, 12.31], [-1.97, 6.64, 13.44], [-1.98, 1.64, 13.87], [-1.98, 9.06, 14.04], [-1.98, 4.07, 14.52], [-3.95, 9.42, 15.64], [-3.95, 3.71, 16.12], [-3.95, 6.99, 16.29], [-3.95, 1.28, 16.76], [-1.98, 6.62, 17.89], [-1.98, 1.64, 18.36], [-1.98, 9.06, 18.53], [-1.98, 4.07, 19.01], [-3.95, 9.42, 20.13], [-3.95, 3.71, 20.6], [-3.95, 6.99, 20.77], [-3.95, 1.28, 21.25], [-1.98, 6.62, 22.37], [-1.98, 1.64, 22.85], [-1.98, 9.06, 23.02], [-1.98, 4.07, 23.49], [-3.95, 9.42, 24.62], [-3.95, 3.79, 25.09], [-3.88, 7.05, 25.6], [-4.0, 1.34, 25.65], [-1.86, 6.12, 26.86], [-1.98, 1.5, 27.32], [-1.68, 7.65, 28.86], [-2.04, 3.77, 28.47], [-3.64, 6.87, 30.44], [-4.0, 4.11, 30.17], [0.11, 9.89, 28.38], [1.77, 10.42, 30.55], [0.0, 6.6, 6.97], [1.98, 6.92, 8.31], [1.98, 9.19, 9.46], [-9.89, 4.71, 10.17], [0.0, 9.35, 11.01], [-0.01, 3.4, 11.18], [0.01, 6.92, 11.83], [-0.0, 1.15, 12.31], [1.98, 6.64, 13.44], [-9.89, 1.64, 13.87], [1.98, 9.06, 14.04], [-9.89, 4.07, 14.52], [-0.0, 9.42, 15.64], [-0.0, 3.71, 16.12], [-0.0, 6.99, 16.29], [-0.0, 1.28, 16.76], [1.98, 6.62, 17.89], [-9.89, 1.64, 18.36], [1.98, 9.06, 18.53], [-9.89, 4.07, 19.01], [-0.0, 9.42, 20.13], [-0.0, 3.71, 20.6], [-0.0, 6.99, 20.77], [-0.0, 1.28, 21.25], [1.98, 6.62, 22.37], [-9.89, 1.64, 22.85], [1.98, 9.06, 23.02], [-9.89, 4.07, 23.49], [-0.0, 9.42, 24.62], [0.0, 3.77, 25.08], [0.02, 6.97, 25.37], [0.0, 1.34, 25.67], [1.91, 6.02, 26.81], [-9.9, 1.48, 27.36], [1.98, 7.69, 28.67], [-10.03, 3.75, 28.5], [0.28, 6.61, 30.25], [-0.17, 3.01, 30.14], [-0.1, 0.51, 29.4], [-5.78, 10.57, 30.61], [-9.02, 1.69, 43.15], [-11.44, 0.5, 43.43], [-11.43, 0.5, 40.76], [-9.02, 1.69, 40.69], [-9.02, 1.69, 38.16], [-11.44, 0.5, 38.16], [-11.43, 0.52, 35.61], [-9.02, 1.68, 35.57], [-8.0, 1.5, 31.38], [-11.61, 0.47, 33.11], [-0.67, 2.88, 43.15], [-3.09, 1.69, 43.43], [-3.09, 1.69, 40.76], [-0.67, 2.88, 40.69], [-0.67, 2.88, 38.16], [-3.09, 1.69, 38.16], [-3.08, 1.72, 35.61], [-0.67, 2.88, 35.53], [-0.59, 2.92, 32.89], [-3.07, 1.76, 33.03], [-4.19, 4.06, 43.15], [-6.6, 2.88, 43.43], [-6.6, 2.88, 40.76], [-4.19, 4.06, 40.69], [-4.19, 4.07, 38.16], [-6.6, 2.88, 38.16], [-6.62, 2.87, 35.62], [-4.2, 4.08, 35.52], [-4.14, 4.12, 32.85], [-6.5, 2.89, 33.05], [-6.39, 8.82, 43.15], [-8.8, 7.63, 43.43], [-8.8, 7.63, 40.76], [-6.39, 8.82, 40.69], [-6.38, 8.82, 38.16], [-8.8, 7.63, 38.16], [-8.82, 7.61, 35.55], [-6.4, 8.84, 35.47], [-6.23, 9.08, 32.69], [-8.78, 7.6, 32.91], [1.96, 10.01, 43.15], [-0.45, 8.82, 43.43], [-0.45, 8.82, 40.76], [1.96, 10.01, 40.69], [1.96, 10.01, 38.16], [-0.45, 8.82, 38.16], [-0.48, 8.76, 35.59], [1.93, 10.0, 35.56], [1.93, 9.98, 32.88], [-0.47, 8.76, 32.96], [-5.51, 0.5, 43.15], [-3.97, 10.01, 43.43], [-3.97, 10.01, 40.76], [-5.51, 0.5, 40.69], [-5.51, 0.5, 38.16], [-3.97, 10.01, 38.16], [-3.97, 10.02, 35.64], [-5.49, 0.49, 35.55], [-5.38, 0.46, 32.9], [-3.87, 10.04, 33.12], [-7.7, 5.25, 43.15], [-10.12, 4.06, 43.43], [-10.12, 4.07, 40.76], [-7.7, 5.25, 40.69], [-7.7, 5.26, 38.16], [-10.12, 4.07, 38.16], [-10.11, 4.06, 35.58], [-7.71, 5.24, 35.53], [-7.78, 5.17, 32.95], [-10.11, 4.04, 33.0], [0.64, 6.44, 43.15], [-1.77, 5.25, 43.43], [-1.77, 5.26, 40.76], [0.64, 6.44, 40.69], [0.64, 6.45, 38.16], [-1.77, 5.26, 38.16], [-1.76, 5.28, 35.58], [0.65, 6.43, 35.61], [0.64, 6.38, 33.11], [-1.75, 5.23, 32.97], [-2.87, 7.63, 43.15], [-5.29, 6.44, 43.43], [-5.28, 6.44, 40.76], [-2.87, 7.63, 40.69], [-2.87, 7.63, 38.16], [-5.29, 6.45, 38.16], [-5.3, 6.45, 35.57], [-2.9, 7.63, 35.61], [-2.88, 7.6, 33.12], [-5.43, 6.46, 33.0]], "relaxed_positions_A": [[-7.9, 6.6, 6.97], [-5.93, 6.92, 8.31], [-5.93, 9.19, 9.46], [-5.94, 4.71, 10.17], [-7.91, 9.35, 11.01], [-7.91, 3.4, 11.18], [-7.9, 6.92, 11.83], [-7.91, 1.15, 12.31], [-5.93, 6.64, 13.44], [-5.93, 1.64, 13.87], [-5.93, 9.06, 14.04], [-5.93, 4.07, 14.52], [-7.91, 9.42, 15.64], [-7.91, 3.71, 16.12], [-7.91, 6.99, 16.29], [-7.91, 1.28, 16.76], [-5.93, 6.62, 17.89], [-5.93, 1.64, 18.36], [-5.93, 9.06, 18.53], [-5.93, 4.07, 19.01], [-7.91, 9.42, 20.13], [-7.91, 3.71, 20.6], [-7.91, 6.99, 20.77], [-7.91, 1.28, 21.25], [-5.93, 6.62, 22.37], [-5.93, 1.64, 22.85], [-5.93, 9.06, 23.02], [-5.93, 4.07, 23.49], [-7.91, 9.42, 24.62], [-7.9, 3.74, 25.04], [-7.62, 7.28, 25.84], [-8.0, 1.32, 25.81], [-5.63, 6.07, 27.0], [-6.0, 1.59, 27.35], [-5.8, 7.46, 29.13], [-6.07, 3.81, 28.57], [-7.8, 8.7, 28.11], [-8.04, 3.81, 30.19], [-4.04, 9.81, 28.6], [-6.05, 0.51, 30.57], [-3.95, 6.6, 6.97], [-1.97, 6.92, 8.31], [-1.97, 9.19, 9.46], [-1.98, 4.71, 10.17], [-3.95, 9.35, 11.01], [-3.96, 3.4, 11.18], [-3.95, 6.92, 11.83], [-3.96, 1.15, 12.31], [-1.97, 6.64, 13.44], [-1.98, 1.64, 13.87], [-1.98, 9.06, 14.04], [-1.98, 4.07, 14.52], [-3.95, 9.42, 15.64], [-3.95, 3.71, 16.12], [-3.95, 6.99, 16.29], [-3.95, 1.28, 16.76], [-1.98, 6.62, 17.89], [-1.98, 1.64, 18.36], [-1.98, 9.06, 18.53], [-1.98, 4.07, 19.01], [-3.95, 9.42, 20.13], [-3.95, 3.71, 20.6], [-3.95, 6.99, 20.77], [-3.95, 1.28, 21.25], [-1.98, 6.62, 22.37], [-1.98, 1.64, 22.85], [-1.98, 9.06, 23.02], [-1.98, 4.07, 23.49], [-3.95, 9.42, 24.62], [-3.95, 3.73, 25.08], [-3.81, 7.05, 25.56], [-4.03, 1.29, 25.75], [-1.76, 6.14, 26.88], [-2.03, 1.49, 27.38], [-1.62, 7.55, 28.94], [-1.97, 3.78, 28.53], [-3.6, 6.85, 30.48], [-4.02, 4.14, 30.17], [-0.11, 9.98, 28.58], [1.72, 10.12, 30.61], [0.0, 6.6, 6.97], [1.98, 6.92, 8.31], [1.98, 9.19, 9.46], [-9.89, 4.71, 10.17], [0.0, 9.35, 11.01], [-0.01, 3.4, 11.18], [0.01, 6.92, 11.83], [-0.0, 1.15, 12.31], [1.98, 6.64, 13.44], [-9.89, 1.64, 13.87], [1.98, 9.06, 14.04], [-9.89, 4.07, 14.52], [0.0, 9.42, 15.64], [0.0, 3.71, 16.12], [0.0, 6.99, 16.29], [0.0, 1.28, 16.76], [1.98, 6.62, 17.89], [-9.89, 1.64, 18.36], [1.98, 9.06, 18.53], [-9.89, 4.07, 19.01], [0.0, 9.42, 20.13], [0.0, 3.71, 20.6], [0.0, 6.99, 20.77], [0.0, 1.28, 21.25], [1.98, 6.62, 22.37], [-9.89, 1.64, 22.85], [1.98, 9.06, 23.02], [-9.89, 4.07, 23.49], [0.0, 9.42, 24.62], [-0.02, 3.69, 25.05], [-0.02, 6.97, 25.22], [-0.0, 1.29, 25.81], [2.03, 5.84, 26.57], [-9.95, 1.64, 27.47], [1.76, 7.78, 28.27], [-10.31, 4.0, 28.78], [0.59, 6.58, 30.17], [-0.4, 2.74, 30.37], [-0.15, 0.36, 29.58], [-5.81, 10.52, 30.74], [-9.05, 1.64, 43.24], [-11.47, 0.45, 43.52], [-11.46, 0.45, 40.85], [-9.05, 1.64, 40.78], [-9.05, 1.64, 38.25], [-11.47, 0.45, 38.25], [-11.44, 0.47, 35.67], [-9.05, 1.64, 35.66], [-8.03, 1.54, 31.43], [-11.66, 0.42, 33.19], [-0.7, 2.83, 43.24], [-3.12, 1.64, 43.52], [-3.12, 1.64, 40.85], [-0.7, 2.83, 40.78], [-0.7, 2.83, 38.25], [-3.12, 1.64, 38.25], [-3.1, 1.67, 35.67], [-0.7, 2.84, 35.64], [-0.68, 2.86, 32.99], [-3.1, 1.68, 33.08], [-4.22, 4.02, 43.24], [-6.63, 2.83, 43.52], [-6.63, 2.83, 40.85], [-4.22, 4.02, 40.78], [-4.22, 4.02, 38.25], [-6.63, 2.83, 38.25], [-6.68, 2.84, 35.67], [-4.21, 4.03, 35.6], [-4.14, 4.05, 32.92], [-6.52, 2.84, 33.11], [-6.41, 8.77, 43.24], [-8.83, 7.58, 43.52], [-8.83, 7.59, 40.85], [-6.41, 8.77, 40.78], [-6.41, 8.78, 38.25], [-8.83, 7.59, 38.25], [-8.83, 7.53, 35.6], [-6.42, 8.78, 35.59], [-6.27, 9.04, 32.91], [-8.79, 7.56, 32.98], [1.93, 9.96, 43.24], [-0.48, 8.77, 43.52], [-0.48, 8.77, 40.85], [1.93, 9.96, 40.78], [1.93, 9.96, 38.25], [-0.48, 8.78, 38.25], [-0.5, 8.72, 35.66], [1.91, 9.95, 35.65], [1.87, 9.93, 32.98], [-0.52, 8.72, 33.06], [-5.54, 0.45, 43.24], [-4.0, 9.96, 43.52], [-3.99, 9.96, 40.85], [-5.54, 0.45, 40.78], [-5.54, 0.45, 38.25], [-4.0, 9.96, 38.25], [-3.99, 9.96, 35.7], [-5.51, 0.45, 35.65], [-5.44, 0.42, 32.98], [-3.9, 9.99, 33.2], [-7.73, 5.21, 43.24], [-10.15, 4.02, 43.52], [-10.15, 4.02, 40.85], [-7.73, 5.21, 40.78], [-7.73, 5.21, 38.25], [-10.15, 4.02, 38.25], [-10.14, 4.02, 35.62], [-7.73, 5.2, 35.63], [-7.78, 5.13, 33.05], [-10.13, 4.0, 33.05], [0.62, 6.39, 43.24], [-1.8, 5.21, 43.52], [-1.8, 5.21, 40.85], [0.62, 6.39, 40.78], [0.62, 6.4, 38.25], [-1.8, 5.21, 38.25], [-1.77, 5.23, 35.61], [0.63, 6.38, 35.67], [0.61, 6.36, 33.13], [-1.77, 5.21, 32.99], [-2.9, 7.58, 43.24], [-5.32, 6.39, 43.52], [-5.31, 6.4, 40.85], [-2.9, 7.58, 40.78], [-2.9, 7.59, 38.25], [-5.32, 6.4, 38.25], [-5.33, 6.41, 35.63], [-2.91, 7.58, 35.71], [-2.91, 7.55, 33.2], [-5.41, 6.42, 33.05]], "largest_force_eV_per_A": 0.075}, "notes_on_the_results": {"known_limit": "Against measurements of liquid metals on crystals with a gap, this method's works of separation did worse than predicting no change. They are those of ideal, clean faces, and can be many times the measured ones, above all on diamond, SiC and nitrides. ", "warnings": ["InS's bare levels, and so the dipole, are those of its partly filled plane, and may be far from a real surface's. So may the line-up, where the crystals hardly bond.", "The Fermi level has reached r²SCAN's own conduction band, whose carriers hold it back, so the barriers are less sure. The edges are read just behind the relaxed atoms.", "The joined cell has rearranged, moving an atom of In in InS by 3.1 Å and an atom of Sc in ScS by 1.9 Å, and another search could end elsewhere.", "The crystals have begun to react or mix, and the values include that. These atoms have lost at least half of their shortest bonds to their own crystal, and are bonded to the other: 1 Sc of ScS (from S to S)."]}, "run_times": ["structure search with the learned potential PET-MAD and D3 (210 atoms): 448 s on 16 vCPUs (AMD EPYC).", "r²SCAN+rVV10 potentials and edges of a bulk crystal in our DFT code (8 atoms): 10 s on 16 vCPUs (Intel Xeon).", "HSE06 band edges of a bulk crystal in our DFT code (8 atoms): 8 s on 16 vCPUs (AMD EPYC).", "r²SCAN+rVV10 relaxation of a slab in our DFT code, 3 runs (90 to 210 atoms): 78 to 1,156 s each on 16 vCPUs (Intel Xeon).", "r²SCAN+rVV10 single point of a slab in our DFT code, 2 runs (120 to 210 atoms): 136 to 371 s each on 60 vCPUs (Intel Xeon).", "r²SCAN+rVV10 single point of a slab in our DFT code (90 atoms): 239 s on 16 vCPUs (Intel Xeon)."]}